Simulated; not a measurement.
{"series": "Defects on a site of Ga in zinc-blende GaP, at the charge -2", "what_changes": "the guest", "about": "These values are gathered from the members' own records, and the series may have further members that aren't given here. A pair of members is compared in the methods that have both. The methods disagree on it if two put it in opposite orders, each by more than any stated margin, and it's otherwise too close to tell if one is within that margin. Signs are counted likewise. A percentage is null where the mean size is within the margin. Agreement between methods doesn't show that they're right.", "quantities": [{"quantity": "the relaxation volume with the Fermi level tied to the valence band's edge, in Å³", "methods_and_checks": ["Plane-wave PAW DFT, from supercells' stresses, with each method on its own lattice. Against measurements, and as a share of their mean size, HSE06 missed the volumes of 12 dopants in Si, Ge, GaAs and diamond by 20% on average, the pressure shifts of 16 levels in Si, Ge, GaAs and InP by 19%, and the traceless dipoles of 6 defects in Si and diamond by 26%, with every clear sign right. Most of those levels' shifts are largely the band's own. No other host was checked, and so no oxide or nitride."], "members": [{"member": "Ag on a site of Ga", "HSE06": 5.3, "DD-r²SCAN": 5.3, "r²SCAN": 4.9}, {"member": "Au on a site of Ga", "HSE06": 3.4, "DD-r²SCAN": 3.4, "r²SCAN": 3.2}, {"member": "Cu on a site of Ga", "HSE06": -4.6, "DD-r²SCAN": -5.0, "r²SCAN": -5.7}, {"member": "Li on a site of Ga", "HSE06": -0.1, "DD-r²SCAN": 0.4, "r²SCAN": 0.1}, {"member": "Ni on a site of Ga", "HSE06": -5.5, "DD-r²SCAN": -6.2, "r²SCAN": -7.8}, {"member": "Pd on a site of Ga", "HSE06": -0.5, "DD-r²SCAN": -0.3, "r²SCAN": -0.6}, {"member": "a vacancy of Ga", "HSE06": -10.4, "DD-r²SCAN": -9.9, "r²SCAN": -11.0}], "agreement": {"margin": 0.7, "all methods": {"on_each_member's_sign": {"agree": 5, "disagree": 0, "too_close_to_tell": 2}, "on_each_pair's_order": {"agree": 20, "disagree": 0, "too_close_to_tell": 1}}, "DD-r²SCAN against HSE06": {"on_each_member's_sign": {"agree": 5, "disagree": 0, "too_close_to_tell": 2}, "on_each_pair's_order": {"agree": 20, "disagree": 0, "too_close_to_tell": 1}, "mean_difference": 0.0143, "mean_absolute_difference_as_percent_of_the_mean_size": 7.7, "mean_absolute_difference_in_changes_between_members_as_percent_of_their_mean_size": 8.1}, "r²SCAN against HSE06": {"on_each_member's_sign": {"agree": 5, "disagree": 0, "too_close_to_tell": 2}, "on_each_pair's_order": {"agree": 20, "disagree": 0, "too_close_to_tell": 1}, "mean_difference": -0.643, "mean_absolute_difference_as_percent_of_the_mean_size": 16.4, "mean_absolute_difference_in_changes_between_members_as_percent_of_their_mean_size": 14.3}}}]}